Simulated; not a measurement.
{"property": "cleavage with guests", "host": "Fe", "host_structure": "bcc", "plane": "(1 0 0)", "guest": "Si on Fe sites", "coverage": "3.22 per nm², which is 1 in 4 of the plane's own cells", "series": ["The cleavage of bcc Fe on (1 0 0), with guests on Fe sites, 1 in 4 cells", "The cleavage of bcc Fe on (1 0 0), with Si on Fe sites"], "definition": "The guests lie in an ordered sheet at the cut. The work of separation is the energy to part the crystal at a cut, per unit area, and so is the sum of the two new faces' energies. The rigid one moves the two sides apart with no atom relaxed, and the traction is its slope with the opening. The relaxed work's change for each guest is the guest's energy on the new face less that in the crystal, which is the segregation energy in Rice and Wang's theory of embrittlement. A negative one weakens the crystal. The number of guests is fixed, as in a fast fracture, and every cell is neutral. The relaxed work takes them from their lowest form in the crystal to their lowest on a face, and the rigid one parts the crystal as it has relaxed around them. The rigid values are those of one cut. The cut one layer further along, or one that leaves the guests on the other half, can be weaker. Other defects of the same atoms in the crystal, such as an interstitial guest beside a vacancy, weren't searched, and may be lower. The z axis is the plane's normal, so a slab's upper face is (1 0 0).", "method": "PBEsol in VASP 6.6.1 (a patched build), on 40 sites that are 13.9 Å thick, in a cell of 5.58 × 5.58 Å, with about 12.5 Å of vacuum once they're apart. The learned potential PET-OMat ranked the plane's cuts, of which PBEsol's lowest was taken, and searched the clean faces for a reconstruction in this cell. It then relaxed the guest from the faces' outermost Fe sites, and from each sort of Fe site in the crystal, in 22 relaxations. PBEsol relaxed the lowest forms, and every value and structure here is DFT's. In the crystal the plane's lattice and the cell's lean were held, and its height relaxed on the coarser mesh, so the traction at no opening isn't quite zero. The guest was given no moment of its own in its relaxations. Proposed forms in which a layer peels off, or a whole dense plane of a clean face slides onto other sites, were left out, since in a metastable crystal they begin another phase. The slab's middle, with 8 of its atoms, was held as in the crystal. The rest was relaxed on 25 k-points, and the energy is on 64 k-points, with Methfessel–Paxton smearing of 0.16 eV and, where its faces differ, a dipole correction. A relaxation had that only if the slab has a gap and its two vacuum levels differ by over 1 eV. The closed cell has the same points in the plane, and its cut was opened by lengthening its third vector, with fewer points along that as it opens, which can move the curve's tail by up to 3% of the work. All values are from plane waves to 600 eV and the PAW datasets Fe_sv_GW and Si. Stresses were corrected for the basis's Pulay stress. The runs had collinear spin, from a ferromagnetic start. r²SCAN, RPBE and r²SCAN+rVV10 repeated the key energies, and the traction at PBEsol's peak, as single points on its structures, strained to their own lattices, but for r²SCAN+rVV10, which is on r²SCAN's. The other functionals had the starting moments of PBEsol's magnetic states, and tried no others. Bader's charges are from critic2. Neighbours are listed out to 2.95 Å, or to 1.22 times the nearest one's distance if that is more, and gaps are those on the k-mesh. There is no spin–orbit coupling, zero-point motion or temperature.", "known_errors": "On the cases calculated so far, the main method missed its check against published measurements, most of them taken from abstracts or at second hand: against solutes' measured enthalpies of segregation to elements' surfaces, the sign was right in 63 of 69. The size was off by 85% (0.33 eV) at the median of 30, and typically 1.7 times the measured one, and the order was right in 87% of the pairs whose measurements differ by over 30%. In a few tests, a finer k-mesh, a thicker slab or single points in a second code, our DFT code, moved a guest's change in the relaxed work by about 0.01 eV, or under 1% of its cell's work. A harder search of 9 random cases moved none by over 0.01 eV. Those forms are included, but a face, or a guest on a site, may have a lower one too. The changes in the rigid work and the traction depend far more on the guest's form, and on how it lies to the cut: with N in AlN, two equally low forms give the first as 0.0 and −1.0 eV. r²SCAN overstates ferromagnetic metals' moments, so PBEsol is the main method here.", "doubts": ["Some of these results are doubtful; see the notes after them."], "change_in_the_relaxed_work_eV_per_guest": {"PBEsol": -0.61, "r2SCAN": -0.18, "RPBE": -0.41, "r2SCAN+rVV10": null}, "agreement_on_that_change": "The methods agree on the sign. They span 0.43 eV, or 108% of their mean size.", "change_in_the_relaxed_work_percent": {"PBEsol": -5.1, "r2SCAN": -1.9, "RPBE": -4.5, "r2SCAN+rVV10": null}, "change_in_the_rigid_work_eV_per_guest": {"PBEsol": -0.56, "r2SCAN": -0.08, "RPBE": -0.34, "r2SCAN+rVV10": null}, "change_in_the_peak_traction_percent": {"PBEsol": -4.5, "r2SCAN": -2.5, "RPBE": -2.0, "r2SCAN+rVV10": null}, "agreement_on_the_traction's_change": "The methods agree on the sign. They span 2.5 percentage points, or 83% of their mean size.", "relaxed_work_of_separation_J_per_m2": {"with_guests": {"PBEsol": 5.89, "r2SCAN": 4.68, "RPBE": 4.19, "r2SCAN+rVV10": 5.3}, "clean": {"PBEsol": 6.21, "r2SCAN": 4.77, "RPBE": 4.39, "r2SCAN+rVV10": null}}, "peak_traction_GPa": {"with_guests": {"PBEsol": 39.2, "r2SCAN": 31.4, "RPBE": 29.6, "r2SCAN+rVV10": 33.1}, "clean": {"PBEsol": 41.0, "r2SCAN": 32.2, "RPBE": 30.2, "r2SCAN+rVV10": null}}, "cut": {"bonds_broken_in_the_cell": "16 Fe–Fe of 2.41 Å, 8 Fe–Fe of 2.79 Å", "outermost_atoms": "4 Fe on both faces", "gap_between_its_atomic_planes_ang": 1.39}, "perfect_crystal_PBEsol": {"space_group": "Im-3m (229)", "conventional_cell_to_which_the_indices_refer": {"a_ang": 2.788}, "atoms": [{"element": "Fe", "neighbours_ang": "8 Fe at 2.415, 6 Fe at 2.788", "bader_charge_e": 0.0, "moment_muB": 2.11}]}, "guest_in_the_crystal_PBEsol": {"distance_from_the_cut's_middle_ang": 0.7, "neighbours_ang": "8 Fe at 2.423, 2 Fe at 2.760, 4 Fe at 2.788", "bader_charge_e": 0.11, "moment_muB": -0.07, "expansion_along_the_normal_ang": -0.02, "starts_on_the_coarser_mesh": [{"start": "one of the search's", "ended": "as the one given"}], "structure": {"cell_ang": [[5.576, 0.0, 0.0], [0.0, 5.576, 0.0], [0.0, 0.0, 13.924]], "atoms_ang": ["Fe 1.388 -1.388 0.700", "Fe 2.788 -2.788 2.064", "Fe 4.180 -4.180 3.483", "Fe 5.576 -5.576 4.867", "Fe 6.970 -6.970 6.266", "Fe 8.364 -8.364 7.662", "Fe 9.756 -9.756 9.049", "Fe 11.152 -11.152 10.446", "Fe 12.540 -12.540 11.831", "Fe 1.388 1.388 0.700", "Fe 2.788 0.000 2.087", "Fe 4.180 -1.396 3.483", "Fe 5.576 -2.788 4.873", "Fe 6.970 -4.182 6.266", "Fe 8.364 -5.576 7.658", "Fe 9.756 -6.972 9.049", "Fe 11.152 -8.364 10.444", "Fe 12.540 -9.764 11.831", "Fe 13.940 -11.152 13.227", "Fe 4.188 -1.388 0.700", "Fe 5.576 -2.788 2.087", "Fe 6.972 -4.180 3.483", "Fe 8.364 -5.576 4.873", "Fe 9.758 -6.970 6.266", "Fe 11.152 -8.364 7.658", "Fe 12.548 -9.756 9.049", "Fe 13.940 -11.152 10.444", "Fe 15.340 -12.540 11.831", "Fe 16.728 -13.940 13.227", "Fe 4.188 1.388 0.700", "Fe 5.576 0.000 2.085", "Fe 6.972 -1.396 3.483", "Fe 8.364 -2.788 4.869", "Fe 9.758 -4.182 6.266", "Fe 11.152 -5.576 7.664", "Fe 12.548 -6.972 9.049", "Fe 13.940 -8.364 10.467", "Fe 15.340 -9.764 11.831", "Fe 16.728 -11.152 13.227", "Si 13.940 -13.940 13.227"]}}, "guest_on_a_face_PBEsol": {"face": "upper", "height_over_the_host's_outermost_atom_ang": -0.06, "neighbours_ang": "4 Fe at 2.367, 1 Fe at 2.707, 4 Fe at 2.789", "bader_charge_e": -0.1, "moment_muB": -0.08, "work_function_eV": 4.03, "moment_muB_per_cell": 88.56, "starts_on_the_coarser_mesh": [{"start": "one of the search's", "ended": "as the one given"}], "structure": {"cell_ang": [[5.576, 0.0, 0.0], [0.0, 5.576, 0.0], [0.0, 0.0, 25.0]], "atoms_ang": ["Fe 1.394 -1.394 6.253", "Fe 2.787 -2.788 7.624", "Fe 4.180 -4.181 9.045", "Fe 5.575 -5.576 10.439", "Fe 6.969 -6.970 11.826", "Fe 8.363 -8.364 13.220", "Fe 9.752 -9.753 14.610", "Fe 11.151 -11.152 15.999", "Fe 12.542 -12.543 17.426", "Fe 1.394 1.395 6.253", "Fe 2.787 0.000 7.622", "Fe 4.180 -1.394 9.045", "Fe 5.575 -2.788 10.437", "Fe 6.969 -4.182 11.826", "Fe 8.363 -5.576 13.220", "Fe 9.752 -6.975 14.610", "Fe 11.151 -8.364 15.997", "Fe 12.542 -9.761 17.426", "Fe 13.939 -11.152 18.786", "Fe 4.181 -1.394 6.253", "Fe 5.575 -2.788 7.622", "Fe 6.970 -4.181 9.045", "Fe 8.363 -5.576 10.437", "Fe 9.757 -6.970 11.826", "Fe 11.151 -8.364 13.220", "Fe 12.550 -9.753 14.610", "Fe 13.939 -11.152 15.997", "Fe 15.336 -12.543 17.426", "Fe 16.727 -13.940 18.786", "Fe 4.181 1.395 6.253", "Fe 5.575 0.000 7.625", "Fe 6.970 -1.394 9.045", "Fe 8.363 -2.788 10.437", "Fe 9.757 -4.182 11.826", "Fe 11.151 -5.576 13.220", "Fe 12.550 -6.975 14.610", "Fe 13.939 -8.364 16.023", "Fe 15.336 -9.761 17.426", "Fe 16.727 -11.152 18.725", "Si 13.939 -13.940 18.730"]}}, "clean_slab_PBEsol": {"work_function_eV": 4.01, "moment_muB_per_cell": 92.47, "largest_move_from_the_crystal's_sites_ang": 0.01}, "rigid_opening_with_guests_PBEsol": {"columns": ["opening_ang", "energy_J_per_m2", "traction_GPa", "largest_moment_muB"], "rows": ["0 | 0.0 | -0.08 | 2.18", "0.25 | 0.39 | 27.4 | 2.39", "0.45 | 1.05 | 37.0 | 2.52", "0.65 | 1.825 | 39.2 | 2.59", "0.9 | 2.783 | 35.0 | 2.63", "1.4 | 4.132 | 20.1 | 2.78", "2.2 | 5.241 | 8.88 | 2.89", "apart | 5.931 | – | 2.89"]}, "rigid_opening_clean_PBEsol": {"columns": ["opening_ang", "energy_J_per_m2", "traction_GPa", "largest_moment_muB"], "rows": ["0 | 0.0 | 0.3 | 2.11", "0.25 | 0.413 | 28.7 | 2.34", "0.45 | 1.104 | 38.9 | 2.47", "0.65 | 1.917 | 41.0 | 2.54", "0.9 | 2.909 | 36.9 | 2.6", "1.4 | 4.327 | 20.5 | 2.78", "2.2 | 5.454 | 9.22 | 2.89", "apart | 6.221 | – | 2.87"]}, "notes_on_the_results": {"doubts": ["r²SCAN+rVV10 gave no result for the clean crystal. Its run crashed, or ran out of time or memory."]}, "run_times": ["PBEsol relaxation of the crystal, in VASP (1 atoms): 169 s on 16 vCPUs (AMD EPYC).", "a search of cuts and their faces on the learned potential PET-OMat (10 atoms): 63 s on 16 vCPUs (AMD EPYC).", "PBEsol relaxation of a slab, in VASP (10 atoms): 388 s on 16 vCPUs (AMD EPYC).", "PBEsol relaxation of a slab, from a shake, in VASP (10 atoms): 1,661 s on 16 vCPUs (AMD EPYC).", "a search of faces in a wider cell on the learned potential PET-OMat (40 atoms): 202 s on 16 vCPUs (AMD EPYC).", "PBEsol relaxation of a slab, in VASP, 2 runs (40 atoms): 2,625 to 7,506 s each on 32 vCPUs (AMD EPYC).", "PBEsol relaxation of a slab, from a shake, in VASP (40 atoms): 18,763 s on 32 vCPUs (AMD EPYC).", "a search of a guest's sites on the learned potential PET-OMat (40 atoms): 46 s on 16 vCPUs (AMD EPYC).", "PBEsol single point of the closed cell, in VASP, 3 runs (40 atoms): 1,104 to 4,091 s each on 32 vCPUs (AMD EPYC, Intel Xeon).", "PBEsol single point of a slab, in VASP, 4 runs (40 atoms): 4,225 to 7,634 s each on 32 vCPUs (AMD EPYC).", "PBEsol single point of a partly opened cut, in VASP, 12 runs (40 atoms): 2,888 to 8,591 s each on 32 vCPUs (AMD EPYC, Intel Xeon).", "r²SCAN relaxation of the crystal, in VASP (1 atoms): 167 s on 16 vCPUs (AMD EPYC).", "r²SCAN single point of the closed cell, in VASP, 2 runs (40 atoms): 4,230 to 6,655 s each on 32 vCPUs (AMD EPYC, Intel Xeon).", "r²SCAN single point of a slab, in VASP, 4 runs (40 atoms): 5,481 to 35,090 s each on 32 vCPUs (AMD EPYC).", "r²SCAN single point of a partly opened cut, in VASP, 2 runs (40 atoms): 5,771 to 7,136 s each on 32 vCPUs (AMD EPYC).", "RPBE relaxation of the crystal, in VASP (1 atoms): 84 s on 16 vCPUs (AMD EPYC).", "RPBE single point of the closed cell, in VASP, 2 runs (40 atoms): 3,707 to 4,063 s each on 32 vCPUs (AMD EPYC).", "RPBE single point of a slab, in VASP, 4 runs (40 atoms): 5,741 to 10,576 s each on 32 vCPUs (AMD EPYC, Intel Xeon).", "RPBE single point of a partly opened cut, in VASP, 2 runs (40 atoms): 3,867 to 5,458 s each on 32 vCPUs (AMD EPYC).", "r²SCAN+rVV10 single point of the closed cell, in VASP, 2 runs (40 atoms): 4,785 to 5,513 s each on 32 vCPUs (AMD EPYC).", "a single point, in VASP, with no result as it passed its time limit: 36,004 s on 32 vCPUs (Intel Xeon).", "r²SCAN+rVV10 single point of a slab, in VASP, 3 runs (40 atoms): 10,607 to 15,346 s each on 32 vCPUs (AMD EPYC).", "r²SCAN+rVV10 single point of a partly opened cut, in VASP, 2 runs (40 atoms): 7,371 to 10,814 s each on 32 vCPUs (AMD EPYC).", "PBEsol relaxation of the crystal with its guest, in VASP (40 atoms): 3,462 s on 32 vCPUs (AMD EPYC)."]}